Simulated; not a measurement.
{"formula": "Na2SnSi2O7", "space_group": "P-1", "property": "effective masses", "method": {"name": "r²SCAN without spin–orbit coupling or phonons, as the bare bands' conductivity masses, averaged over each edge's carriers at 300 K", "program": "The DFT code and BoltzTraP2 26.3.1", "known_error": "We have no test on bands as narrow as its holes', whose masses depend strongly on the functional, and whose real carriers often hop as small polarons, while in our tests the electrons' masses of 12 semiconductors were 8% off HSE06's."}, "notes": ["A carrier's mass is the harmonic mean over directions.", "The distance to the next band is the least at one k-point, among the states within 0.1 eV of the edge.", "The remaining notes are on the crystal's structure and ground state.", "The gap in r²SCAN is typically 20 to 30% too narrow, by our tests."], "structure": {"cell": {"a": 5.313, "b": 6.561, "c": 8.656, "alpha": 71.74, "beta": 86.82, "gamma": 85.62}, "sites": [["Na", "2i", 0.2311, 0.3471, 0.5024], ["Na", "2i", 0.2538, 0.1327, 0.9092], ["Sn", "2i", 0.2151, 0.7132, 0.7285], ["Si", "2i", 0.2244, 0.6393, 0.1438], ["Si", "2i", 0.3207, 0.939, 0.3362], ["O", "2i", 0.023, 0.4437, 0.739], ["O", "2i", 0.1234, 0.1306, 0.3451], ["O", "2i", 0.1339, 0.7182, 0.9584], ["O", "2i", 0.2775, 0.8749, 0.1687], ["O", "2i", 0.3019, 0.7199, 0.4905], ["O", "2i", 0.3866, 0.9961, 0.6855], ["O", "2i", 0.4776, 0.4911, 0.1922]], "relaxed_in": "r²SCAN", "starting_structure": "a guess, made by putting other elements into another crystal's structure, and relaxing or resizing it with learned potentials"}, "values": {"electron_mass_mₑ": 0.47, "electron_masses_by_direction_mₑ": {"at 24° from [110]": 0.45, "at 16° from the normal to the ab plane": 0.46, "at 6° from [1−10]": 0.5}, "electron_density_of_states_mass_mₑ": 0.46, "effective_density_of_conduction_states_at_300_K_per_cm3": 7.8e+18, "conduction_bottom_at": "Γ", "distance_to_the_next_conduction_band_eV": 1.63, "hole_mass_mₑ": 3.5, "hole_masses_by_direction_mₑ": {"at 7° from [11−1]": 1.9, "at 24° from a": 3.6, "at 19° from [011]": 21}, "hole_density_of_states_mass_mₑ": 5.0, "effective_density_of_valence_states_at_300_K_per_cm3": 2.8e+20, "valence_top_at": "Γ", "distance_to_the_next_valence_band_eV": 0.04}, "ground_state": {"method": "r²SCAN", "program": "dft", "energy_above_hull_meV_per_atom": 0, "magnetic_order": "none"}, "run_times": {"this_property": ["r²SCAN single point with band energies, 5 runs (24 atoms, 45 k-points): from 8 s (bands at 100 k-points) to 18 s (bands at 320 k-points) on 16 vCPUs (AMD EPYC), summing to 67 s.", "BoltzTraP2, band interpolation and Boltzmann transport (24 atoms, 7 bands, 609 irreducible k-points): 11 s on 4 vCPUs (AMD EPYC).", "Together these used 19 vCPU-minutes."]}}